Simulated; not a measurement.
{"reaction": "PtF6 + TiCl4 → PtClF5 + TiCl3F", "what": "Exchange of ligands in the gas: F on Pt changes places with Cl on the Ti of TiCl4.", "about": "One reaction of two uncharged molecules in the gas. The first is a precursor for atomic layer or chemical vapour deposition, a fragment of one or the product of its earlier exchanges, and the other a co-reactant, etchant, by-product or radical that it may meet. Such reactions run where doses overlap, and are only analogues of those on a surface. The reaction was listed by rule, so the same pair may react faster in another way, and its molecules may never have been made. Each is taken as a monomer, though some, such as BH3 and many of Al's, dimerise. Formulas show which atoms are joined, and no multiple bonds.", "method": {"program": "PySCF 2.15.1, in Gaussian basis sets with density fitting. Elements beyond Kr have scalar-relativistic core potentials, and lighter ones no relativity.", "search": "The learned potential OrbMol-v2 searched each molecule's shapes, conformers and spins. It sought the path from random guesses with the bonds half made, and by drawing the free molecules together, and followed each saddle down on both sides. Isomers of one complex are taken to interconvert freely.", "structures": "The lowest few forms of each molecule and the lowest path's saddles were relaxed in ωB97X-D3(BJ), in def2-TZVP with def2-SVP on C and H. So were that path's intermediates, and the reactants' complex and the deepest one where the potential binds them by over 34 kJ/mol, in one whole spin. That functional also gave the harmonic vibrations (by finite differences), the dipoles, the Mayer bond orders and the Hirshfeld charges, whose free atoms are spherical, spin-restricted Hartree–Fock ones.", "energies": "Single points on those structures in def2-TZVPD, with no counterpoise correction. ωB97M-V is the main method, and each molecule has the spin that is lowest in it. Open shells are unrestricted, and so is a singlet saddle, pair's complex or molecule with a partly filled d shell, where ωB97X-D3(BJ) finds that lower. Those states were tested for stability only in that functional, from which the others start. The d⁰ molecules of Cr, Ru and Os were tested too, unless a doubt says otherwise, but are taken as open shells only where all four functionals prefer that by 8 kJ/mol or more, since exact exchange favours it. Other singlet molecules are restricted and untested. r²SCAN has no exact exchange, and usually puts barriers too low. Spin–orbit coupling is left out, but for the levels of free O, OH and halogen atoms, which are from separate first-order PBE0 runs in our DFT code.", "CCSD(T)": "On restricted Hartree–Fock orbitals with a frozen core, in def2-TZVPP, plus MP2's change on going to def2-QZVPP. It isn't extrapolated to a complete basis. Transition metals' outer s and p shells, and the d shells of Ga to Br and In to I, are correlated in these valence bases with no counterpoise correction, which overbinds their saddles and complexes (by up to 26 kJ/mol, or 39%, in a few tests in MP2).", "thermal_terms": "Ideal gases at 1 bar, of rigid rotors with unscaled harmonic vibrations, each in one conformer. The entropy of modes under about 100 cm⁻¹ is damped by Grimme's formula. All the methods share these terms.", "rates": "Transition-state theory from the free reactants over each saddle, with Eckart's tunnelling. That is in series with their meeting, as hard spheres 5 Å across, and with the products' parting, by detailed balance with such a meeting (or for a single product, with its falling apart at kT/h). They're forward rates, in the limit of high pressure, with any complex in a steady state. An error of 10 kJ/mol changes one eightfold at 300 °C. The shared entropies' error can be tenfold too, and isn't in the spread."}, "known_errors": ["Against measurements on small molecules, ωB97M-V missed three of our five marks. Its reaction enthalpies are off by 7 kJ/mol on average (8%) in 27 cases with no transition metal, which passed, and by 20 (24%) in 14 with one, which missed. Its 16 rates of abstraction are off threefold on average, which passed. Its 12 other rates are off twentyfold, and their changes between like cases by 106%, which missed. The worst are its only two of transition metals: Ti(NMe2)4 with NH3 is ten million times too slow, for no known reason, and Fe(CO)4 with H2, which changes spin, 20,000 times too fast. Its 20 activation energies are off by 7 kJ/mol (42%), which missed. In that order CCSD(T), which lacks that Ti case, is off by 6%, 16%, elevenfold, eightfold and 21%. Four more cases have no calculated rate. Nearly all the rates are of silanes and germanes, and none is of Mo, W, Ru, Rh or Ir, nor of an exchange between centres, a silylation, an addition to an oxo or a transfer of O.", "In 47 random cases with a rate, most of them small, a separate search from other random starts gave one over ten times higher in 1 (2%), by 300,000 times, and over ten times lower in 2.", "DFT refines only the potential's lowest saddle for a stage, unless that fails. "], "molecules": {"PtF6": {"spin": "triplet", "other_spins_over_it_kJ_mol": {"singlet, as one determinant that mixes spins (⟨S²⟩ is 1.00 in ωB97M-V), so the pure spin's gap can be twice this": {"ωB97M-V": 18.5, "PW6B95-D3(BJ)": 15.6, "PBE0-D3(BJ)": 16.4, "r²SCAN-D4": 15.9}}, "reacting_bonds": ["Pt–F 1.82 Å, order 0.93"], "charges_e": ["Pt +1.05"], "dipole_D": 0.0, "symmetry_number": 24}, "TiCl4": {"spin": "singlet", "reacting_bonds": ["Ti–Cl 2.16 Å, order 1.20"], "dipole_D": 0.0, "symmetry_number": 12}, "PtClF5": {"spin": "triplet", "other_spins_over_it_kJ_mol": {"singlet, as one determinant that mixes spins (⟨S²⟩ is 1.00 in ωB97M-V), so the pure spin's gap can be twice this": {"ωB97M-V": 7.4, "PW6B95-D3(BJ)": 10.3, "PBE0-D3(BJ)": 11.7, "r²SCAN-D4": 12.8}}, "reacting_bonds": ["Pt–Cl 2.23 Å, order 0.96"], "charges_e": ["Pt +0.91"], "dipole_D": 4.29, "symmetry_number": 4}, "TiCl3F": {"spin": "singlet", "reacting_bonds": ["Ti–F 1.73 Å, order 1.03"], "dipole_D": 0.19, "symmetry_number": 3}}, "reaction_enthalpy_at_298_K_kJ_mol": {"ωB97M-V": -106.5, "PW6B95-D3(BJ)": -105.5, "PBE0-D3(BJ)": -102.0, "r²SCAN-D4": -96.7, "CCSD(T)": -97.3, "range": "9.8 kJ/mol, 10% of their mean size", "signs": "agree"}, "of_which_zero_point_kJ_mol": -1.5, "reaction_entropy_at_298_K_J_mol_K": 29.4, "ωB97M-V_reaction_free_energy_at_1_bar_kJ_mol": {"100 °C": -117.6, "200 °C": -120.7, "300 °C": -123.9, "400 °C": -127.0}, "paths": [{"whole_spin": "triplet", "tries": 240, "path": "The lowest found. A lower one may exist.", "stages": [{"saddle_between": "the reactants' complex and the products' complex, by descents in DFT", "imaginary_mode_cm-1": "120i", "enthalpy_over_the_free_reactants_at_298_K_kJ_mol": {"ωB97M-V": -64.4, "PW6B95-D3(BJ)": -57.7, "PBE0-D3(BJ)": -30.3, "r²SCAN-D4": 0.3, "range": "64.7 kJ/mol, 169% of their mean size", "signs": "too near zero to tell"}, "of_which_zero_point_kJ_mol": -0.2, "entropy_at_298_K_J_mol_K": -143.3, "parting": ["Pt–F 2.74 Å, order 0.08", "Ti–Cl 2.45 Å, order 0.59"], "forming": ["Pt–Cl 3.24 Å, order 0.12", "Ti–F 1.78 Å, order 0.89"], "other_bonds_between_the_two": ["F–Ti 2.41 Å, order 0.19"], "charge_on_the_first_reactants_atoms_e": -0.16, "spin_on_them": 1.0, "structure_Å": "Pt 0.00 0.00 0.00; F 1.31 1.25 0.39; F -1.32 -1.28 -0.29; F -1.35 1.30 0.28; F 1.30 -1.25 -0.41; F 0.14 2.14 -1.70; F 0.02 -0.52 1.77; Ti -1.59 2.57 -1.76; Cl -1.81 0.31 -2.67; Cl -1.77 3.62 -3.62; Cl -1.91 4.17 -0.33; Cl -3.71 1.56 -1.57"}], "lowest_complexes_found": [{"what": "the products' complex", "enthalpy_over_the_free_reactants_at_298_K_kJ_mol": {"ωB97M-V": -241.0, "PW6B95-D3(BJ)": -233.1, "PBE0-D3(BJ)": -208.8, "r²SCAN-D4": -187.6, "range": "53.4 kJ/mol, 25% of their mean size", "signs": "agree"}, "entropy_at_298_K_J_mol_K": -142.0, "parting": ["Pt–F 3.65 Å, order 0.00", "Ti–Cl 3.95 Å, order 0.00"], "forming": ["Pt–Cl 2.22 Å, order 0.94", "Ti–F 1.72 Å, order 1.12"], "other_bonds_between_the_two": ["F–Ti 2.10 Å, order 0.34", "F–Ti 2.10 Å, order 0.35", "F–Cl 4.07 Å, order 0.17"], "charge_on_the_first_reactants_atoms_e": -0.28, "spin_on_them": 0.8}, {"what": "the reactants' complex", "enthalpy_over_the_free_reactants_at_298_K_kJ_mol": {"ωB97M-V": -166.5, "PW6B95-D3(BJ)": -155.0, "PBE0-D3(BJ)": -129.9, "r²SCAN-D4": -96.0, "range": "70.5 kJ/mol, 52% of their mean size", "signs": "agree"}, "entropy_at_298_K_J_mol_K": -141.4, "parting": ["Pt–F 2.03 Å, order 0.37", "Ti–Cl 2.42 Å, order 0.65"], "forming": ["Pt–Cl 3.90 Å, order 0.00", "Ti–F 1.96 Å, order 0.48"], "other_bonds_between_the_two": ["F–Ti 2.18 Å, order 0.32"], "charge_on_the_first_reactants_atoms_e": -0.23, "spin_on_them": 1.0}]}], "rates": {"°C": [100, 200, 300, 400], "log10_rate_constant_cm3_per_molecule_and_s": {"ωB97M-V": [-9.7, -9.6, -9.6, -9.6], "PW6B95-D3(BJ)": [-9.7, -9.6, -9.6, -9.8], "PBE0-D3(BJ)": [-10.1, -10.7, -11.2, -11.5], "r²SCAN-D4": [-14.1, -14.0, -13.9, -13.9], "range": [4.4, 4.4, 4.3, 4.3]}, "ωB97M-V_log10_chance_per_collision": [0.0, 0.0, 0.0, -0.1], "ωB97M-V_limited_at_300_°C_by": "the reactants' meeting, so this is only a ceiling, and the need to line up can make the real rate far lower", "ωB97M-V_tunnelling_factor_at_the_highest_saddle": [1.0, 1.0, 1.0, 1.0]}, "doubts": ["An open 5d shell has strong spin–orbit coupling, which is left out, and can move these energies by tens of kJ/mol.", "Some of these results are doubtful; see the notes after them."], "notes_on_the_results": {"doubts": ["Its highest saddle lies below the free reactants in electronic energy, where transition-state theory overstates the rate. No barrier was sought on the way into the complex before it.", "At 100 °C and 1 bar a complex's free energy in ωB97M-V is 70 kJ/mol under both the free reactants' and the products'. So once collisions have cooled it the pair can be held there, and the products may come far more slowly than this rate, which counts only free reactants."]}, "run_times": ["search over shapes, conformers and spins, with the learned potential OrbMol-v2, 4 runs (5 to 7 atoms): 16 to 32 s each on 4 vCPUs (AMD EPYC, Intel Xeon).", "ωB97X-D3(BJ) relaxations and vibrations, and single points in four functionals, in PySCF, 2 runs (7 atoms): 4,288 to 5,264 s each on 16 vCPUs (AMD EPYC).", "ωB97X-D3(BJ) relaxations and vibrations, and single points in four functionals, in PySCF, 2 runs (5 atoms): 141 to 186 s each on 8 vCPUs (AMD EPYC).", "search for a reaction's path, with the learned potential OrbMol-v2, 2 runs (12 atoms): 370 to 546 s each on 16 vCPUs (AMD EPYC).", "ωB97X-D3(BJ) saddle search and vibrations, and single points in four functionals, in PySCF (12 atoms): 27,104 s on 16 vCPUs (AMD EPYC).", "ωB97X-D3(BJ) relaxation of a complex, its vibrations, and single points in four functionals, in PySCF, 2 runs (12 atoms): 7,744 to 17,420 s each on 16 vCPUs (AMD EPYC, Intel Xeon).", "CCSD(T) in a triple-zeta basis, and MP2 in that and a quadruple-zeta one, in PySCF, 2 runs (7 atoms): 3,444 to 8,059 s each on 16 vCPUs (AMD EPYC).", "CCSD(T) in a triple-zeta basis, and MP2 in that and a quadruple-zeta one, in PySCF, 2 runs (5 atoms): 345 to 423 s each on 8 vCPUs (AMD EPYC)."]}